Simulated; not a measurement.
{"material": "P2/c InTaO₄(110) on F-43m GaSb(110)", "family": "junctions of semiconductors and insulators", "design": {"substrate": "GaSb", "film": "InTaO4", "fit": 1}, "method": "One abrupt interface between two stoichiometric slabs in vacuum, at 0 K, with the film strained to the substrate. Indices are on the axes of each space group's standard setting. Each crystal was relaxed beforehand in r²SCAN+rVV10 in VASP. The learned potential PET-MAD ranked its faces and endings, and with D3 chose the arrangement, and but for magnetic metals and some other magnets set the film's thinning and inner displacements and each slab's far face, which DFT holds as they are. r²SCAN+rVV10 in our DFT code (PAW, 480 eV, dipole correction) relaxed up to 6 Å on each side of the interface, and the same atoms of each slab alone, for up to three pairs of endings. The values are those of the pair with the highest work of separation less the cost of its two cuts, which is the potential's less what the bare slabs gain in DFT. Band edges are those of the unstrained bulk crystals in HSE06, plus any spin–orbit shift from r²SCAN in VASP, lined up by the atoms' potentials in each slab's middle, and followed to the interface along any field there.", "check_against_measurements": {"summary": "The valence offsets were compared with published measurements on 103 pairs, whatever face was measured, and the conduction offsets on 40, many of them derived from measured gaps. They were 0.91 and 0.93 eV off (root mean square). Half of the valence offsets were within 0.38 eV, but 19 missed by over 1 eV, and the worst by 3.9 eV. Sorted afterwards, those with a face that is said to be made neutral by a partly filled plane, or with a warning of a field, did no better than predicting no change, and those with a gap of over 6 eV were about 1.2 eV off. The work and the dipole are unchecked. About a fifth of the library was added after this comparison: most of its magnets, ordered alloys and semimetals, every crystal of over 24 atoms, and those with Pr, Nd or a noble gas.", "properties": {"valence offset": {"bar": "missed, with a mean error in a change of 0.92 eV, against a bar of 0.35 and 1.76 for predicting no change", "least_change_taken_as_resolved": "0.95 eV"}, "conduction offset": {"bar": "missed, with a mean error in a change of 0.70 eV, against a bar of 0.35 and 1.42 for predicting no change", "least_change_taken_as_resolved": "0.95 eV"}}}, "known_limit": "Our DFT code often warns that a k-mesh, which is shifted off Γ, lacks the crystal's symmetry. For 107 bulk crystals with that warning, the HSE06 gaps were within 0.1 eV of VASP's. Its effect on the slabs is untested.", "warnings": ["Nothing tests how far the two crystals would react in time, or whether this interface could be grown. Other faces, endings or oxygen contents can give very different values."], "caution": "Some of these results are doubtful; see the notes after them.", "substrate": {"formula": "GaSb", "space_group": "F-43m", "lattice_lengths_A": [6.11, 6.11, 6.11], "face": "(110)", "cells_in_the_ending": 1, "outer_planes_before_relaxing": "GaSb, GaSb at 2.2 Å", "on_the_relaxed_bare_face": "each element's outermost atom lies at a depth of 0.0 Å for Sb and 0.8 Å for Ga", "hse06_gap_eV": 0.61, "r2scan_rvv10_gap_without_spin_orbit_coupling_eV": 0.49, "spin_orbit_coupling_included": true, "bare_ionisation_energy_eV": 4.57, "bare_electron_affinity_eV": 3.95}, "film": {"formula": "InTaO4", "space_group": "P2/c", "lattice_lengths_A": [4.837, 5.782, 5.162], "face": "(110)", "cells_in_the_ending": 1, "outer_planes_before_relaxing": "InTaO₂, O₂ at 0.8 Å, O₂ at 2.0 Å, InTaO₂ at 2.7 Å", "on_the_relaxed_bare_face": "each element's outermost atom lies at a depth of 0.0 Å for O, 0.7 Å for In and 0.7 Å for Ta", "note": "The lattice lengths are the unstrained crystal's, and the bare levels the strained film's.", "hse06_gap_eV": 5.36, "r2scan_rvv10_gap_without_spin_orbit_coupling_eV": 4.31, "spin_orbit_coupling_included": true, "bare_ionisation_energy_eV": 8.2, "bare_electron_affinity_eV": 2.84}, "fit": "2 cells of InTaO₄(110) on 3 of GaSb(110), with [1-10] along [1-1-2], in 79.2 Å² and 186 atoms; the film is strained by +2.7% and −0.9% in the plane and −0.7% along its normal", "values": {"valence_offset_eV": -3.42, "conduction_offset_eV": 1.32, "work_of_separation_J_per_m2": 0.77, "shortest_distance_across_A": 1.93, "interface_dipole_eV": 0.2, "alignment": "straddling (type I), with the lower conduction edge in GaSb and the higher valence edge in GaSb"}, "standard_errors": {}, "definitions": {"valence_offset_eV": "The film's valence edge less the substrate's.", "conduction_offset_eV": "The film's conduction edge less the substrate's.", "work_of_separation_J_per_m2": "The energy to part the interface into two relaxed slabs, with the film still strained.", "shortest_distance_across_A": "The shortest distance between an atom of the substrate and one of the film.", "interface_dipole_eV": "How far joining raises the film's levels against the substrate's, from where a common vacuum level puts them."}, "search": ["the learned potential PET-MAD, with D3's dispersion, relaxed 32 placings, and has a work of separation of 0.69 J/m² for this one", "GaSb ends, before relaxing and in one cell of its face, in GaSb, GaSb at 2.2 Å", "InTaO₄ ends, before relaxing and in one cell of its face, in InTaO₂, O₂ at 0.8 Å, O₂ at 2.0 Å, InTaO₂ at 2.7 Å"], "other_endings": [], "bonding": "shortest distance across 1.93 Å (O–Ga, the film's atom first); contacts within 1.17 times their covalent radii and 0.7 Å of both atoms' shortest: O–Ga 2.5 per nm² at 1.93–2.04 Å, O–Sb 1.3 per nm² at 2.02 Å, In–Ga 1.3 per nm² at 2.60 Å, In–Sb 1.3 per nm² at 2.89 Å", "structure": {"cell_A": [[4.32, 6.11, 0.0], [-8.64, 6.11, 0.0], [0.0, 0.0, 56.0]], "symbols": "Ga Sb Ga Sb Ga Sb Ga Sb Ga Sb Ga Sb Ga Sb Ga Sb Ga Sb Ga Sb Ga Sb Ga Sb Ga Sb Ga Sb Ga Sb Ga Sb Ga Sb Ga Sb Ga Sb Ga Sb Ga Sb Ga Sb Ga Sb Ga Sb Ga Sb Ga Sb Ga Sb Ga Sb Ga Sb Ga Sb Ga Sb Ga Sb Ga Sb O O Ta In O O O O In Ta O O O O Ta In O O O O In Ta O O O O Ta In O O O O In Ta O O O O Ta In O O O O In Ta O O O O Ta In O O O O In Ta O O O O Ta In O O O O In Ta O O O O Ta In O O O O In Ta O O O O Ta In O O O O In Ta O O O O Ta In O O O O In Ta O O O O Ta In O O O O In Ta O O", "substrate_atoms": 66, "positions_from_the_learned_potential_A": [[-0.01, 6.57, 7.76], [-2.17, 7.85, 6.98], [-2.16, 9.14, 9.32], [-4.32, 4.57, 9.45], [-4.32, 6.12, 11.59], [-2.16, 7.66, 11.55], [-2.16, 9.16, 13.73], [-4.32, 10.69, 13.73], [-4.32, 6.11, 15.89], [-2.16, 7.64, 15.89], [-2.16, 9.16, 18.05], [-4.32, 10.69, 18.05], [-4.32, 6.11, 20.21], [-2.16, 7.64, 20.21], [-2.16, 9.16, 22.37], [-4.32, 10.69, 22.37], [-4.35, 6.13, 24.53], [-2.15, 7.61, 24.5], [-2.11, 9.14, 26.64], [-4.33, 10.59, 26.74], [-4.27, 6.09, 28.89], [-1.98, 7.32, 28.56], [-4.33, 6.57, 7.76], [-6.49, 7.85, 6.98], [-6.48, 9.14, 9.32], [-4.32, 10.68, 9.45], [0.0, 0.01, 11.59], [-6.48, 7.66, 11.55], [-6.48, 9.16, 13.73], [0.0, 4.58, 13.73], [0.0, 0.0, 15.89], [-6.48, 7.64, 15.89], [2.16, 3.05, 18.05], [0.0, 4.58, 18.05], [0.0, 0.0, 20.21], [-6.48, 7.64, 20.21], [-6.48, 9.16, 22.37], [0.0, 4.58, 22.37], [-4.32, 12.16, 24.59], [-6.51, 7.64, 24.56], [2.12, 3.02, 26.77], [0.01, 4.6, 26.69], [-0.13, 0.22, 28.61], [-6.49, 7.6, 28.94], [-0.01, 0.46, 7.76], [-2.17, 1.74, 6.98], [-2.16, 3.03, 9.32], [0.0, 4.57, 9.45], [0.0, 6.12, 11.59], [-2.16, 1.55, 11.55], [-2.16, 3.05, 13.73], [-4.32, 4.58, 13.73], [0.0, 6.11, 15.89], [2.16, 7.64, 15.89], [-2.16, 3.05, 18.05], [-4.32, 4.58, 18.05], [0.0, 6.11, 20.21], [2.16, 7.64, 20.21], [-2.16, 3.05, 22.37], [-4.32, 4.58, 22.37], [0.04, 6.12, 24.53], [-2.13, 1.53, 24.51], [-2.18, 3.07, 26.63], [-4.34, 4.61, 26.68], [0.54, 6.06, 28.87], [-2.08, 1.95, 28.93], [1.01, 6.51, 48.95], [-1.4, 3.97, 49.02], [-0.39, 5.41, 48.28], [-2.27, 2.15, 48.35], [-5.9, 9.76, 47.84], [-0.41, 1.54, 47.72], [0.19, 4.64, 46.68], [-3.36, 2.49, 46.58], [2.19, 4.23, 45.94], [0.07, 1.14, 46.0], [-6.94, 8.2, 45.76], [2.5, 6.3, 45.74], [-1.08, 2.44, 44.98], [-0.3, 6.66, 44.93], [1.34, 7.57, 44.74], [-0.86, 4.52, 44.71], [-8.12, 6.23, 44.18], [1.18, 4.25, 44.02], [1.87, 7.02, 43.01], [-1.75, 5.01, 42.86], [-0.39, 0.65, 42.33], [1.76, 3.7, 42.31], [-5.24, 10.74, 42.12], [-0.12, 2.73, 42.09], [0.6, 4.96, 41.28], [-2.92, 3.06, 41.25], [-1.28, 4.0, 41.06], [0.87, 7.05, 41.03], [-6.41, 8.79, 40.51], [2.93, 6.78, 40.35], [-0.73, 3.46, 39.33], [-0.03, 7.56, 39.17], [1.33, 3.2, 38.64], [3.49, 6.25, 38.62], [-7.84, 7.18, 38.43], [1.6, 5.29, 38.4], [2.33, 7.51, 37.59], [-1.2, 5.62, 37.56], [0.44, 6.55, 37.37], [-1.73, 3.49, 37.35], [-4.69, 11.35, 36.82], [0.33, 3.23, 36.67], [0.99, 6.04, 35.63], [-2.63, 3.98, 35.47], [3.04, 5.75, 34.99], [0.85, 2.65, 34.96], [2.47, 3.62, 34.74], [-1.05, 1.73, 34.74], [-0.28, 3.94, 33.91], [0.43, 8.2, 33.75], [-2.16, 2.97, 33.61], [-0.05, 6.01, 33.73], [-7.33, 7.71, 33.13], [1.99, 5.8, 32.98], [-1.4, 2.42, 32.02], [-0.88, 6.5, 31.84], [0.46, 1.89, 31.24], [2.62, 5.0, 31.42], [4.04, 5.93, 30.59], [1.21, 4.86, 30.21], [-3.31, 9.57, 48.95], [-5.72, 7.03, 49.02], [-4.71, 8.46, 48.28], [-6.59, 5.2, 48.35], [-1.58, 6.7, 47.84], [-4.73, 4.6, 47.72], [-4.13, 7.69, 46.68], [-7.68, 5.54, 46.58], [-2.13, 7.29, 45.94], [-4.25, 4.2, 46.0], [-2.62, 5.15, 45.76], [-1.82, 9.35, 45.74], [-5.41, 5.49, 44.98], [-4.62, 9.71, 44.93], [-2.98, 10.63, 44.74], [-5.18, 7.57, 44.71], [-3.8, 3.17, 44.18], [-3.14, 7.3, 44.02], [-2.45, 10.07, 43.01], [-6.07, 8.07, 42.86], [-4.71, 3.7, 42.33], [-2.56, 6.75, 42.31], [-0.92, 7.68, 42.12], [-4.44, 5.79, 42.09], [-3.72, 8.01, 41.28], [-7.24, 6.12, 41.25], [-5.6, 7.05, 41.06], [-3.45, 10.1, 41.03], [-2.09, 5.74, 40.51], [-1.39, 9.84, 40.35], [-5.05, 6.52, 39.33], [-4.35, 10.62, 39.17], [-2.99, 6.25, 38.64], [-0.83, 9.31, 38.62], [-3.52, 4.13, 38.43], [-2.72, 8.34, 38.4], [-1.99, 10.57, 37.59], [-5.52, 8.67, 37.56], [-3.88, 9.6, 37.37], [-6.05, 6.55, 37.35], [-0.37, 8.29, 36.82], [-3.99, 6.28, 36.67], [-3.35, 9.08, 35.64], [-6.96, 7.05, 35.49], [-1.29, 8.81, 35.03], [-3.45, 5.72, 34.95], [-1.82, 6.68, 34.77], [-5.34, 4.77, 34.76], [-4.59, 6.97, 33.88], [-3.9, 11.22, 33.8], [-6.5, 5.97, 33.67], [-4.39, 9.06, 33.71], [-2.95, 4.73, 33.11], [-2.33, 8.9, 33.1], [-5.95, 5.46, 32.01], [-5.4, 9.46, 31.87], [-3.94, 5.19, 31.3], [-1.3, 8.29, 31.65], [-4.17, 3.12, 31.1], [-2.46, 8.4, 30.18]], "relaxed_positions_A": [[-0.01, 6.57, 7.76], [-2.17, 7.85, 6.98], [-2.16, 9.14, 9.32], [-4.32, 4.57, 9.45], [-4.32, 6.12, 11.59], [-2.16, 7.66, 11.55], [-2.16, 9.16, 13.73], [-4.32, 10.69, 13.73], [-4.32, 6.11, 15.89], [-2.16, 7.64, 15.89], [-2.16, 9.16, 18.05], [-4.32, 10.69, 18.05], [-4.32, 6.11, 20.21], [-2.16, 7.64, 20.21], [-2.16, 9.16, 22.37], [-4.32, 10.69, 22.37], [-4.33, 6.12, 24.53], [-2.14, 7.62, 24.5], [-2.11, 9.16, 26.62], [-4.33, 10.59, 26.74], [-4.24, 6.08, 28.86], [-1.97, 7.34, 28.53], [-4.33, 6.57, 7.76], [-6.49, 7.85, 6.98], [-6.48, 9.14, 9.32], [-4.32, 10.68, 9.45], [0.0, 0.01, 11.59], [-6.48, 7.66, 11.55], [-6.48, 9.16, 13.73], [0.0, 4.58, 13.73], [0.0, 0.0, 15.89], [-6.48, 7.64, 15.89], [2.16, 3.05, 18.05], [0.0, 4.58, 18.05], [0.0, 0.0, 20.21], [-6.48, 7.64, 20.21], [-6.48, 9.16, 22.37], [0.0, 4.58, 22.37], [-4.31, 12.16, 24.58], [-6.49, 7.63, 24.55], [2.12, 3.01, 26.73], [0.04, 4.61, 26.69], [-0.08, 0.22, 28.6], [-6.46, 7.61, 28.93], [-0.01, 0.46, 7.76], [-2.17, 1.74, 6.98], [-2.16, 3.03, 9.32], [0.0, 4.57, 9.45], [0.0, 6.12, 11.59], [-2.16, 1.55, 11.55], [-2.16, 3.05, 13.73], [-4.32, 4.58, 13.73], [0.0, 6.11, 15.89], [2.16, 7.64, 15.89], [-2.16, 3.05, 18.05], [-4.32, 4.58, 18.05], [0.0, 6.11, 20.21], [2.16, 7.64, 20.21], [-2.16, 3.05, 22.37], [-4.32, 4.58, 22.37], [0.05, 6.12, 24.52], [-2.12, 1.54, 24.51], [-2.16, 3.09, 26.62], [-4.33, 4.6, 26.67], [0.54, 6.09, 28.88], [-2.02, 1.96, 28.92], [1.0, 6.51, 48.95], [-1.41, 3.97, 49.02], [-0.41, 5.4, 48.28], [-2.28, 2.14, 48.35], [-5.91, 9.75, 47.84], [-0.43, 1.53, 47.72], [0.18, 4.63, 46.68], [-3.37, 2.48, 46.58], [2.18, 4.23, 45.94], [0.06, 1.13, 46.0], [-6.96, 8.19, 45.76], [2.49, 6.29, 45.74], [-1.1, 2.43, 44.98], [-0.32, 6.65, 44.93], [1.33, 7.56, 44.74], [-0.87, 4.51, 44.71], [-8.14, 6.22, 44.18], [1.17, 4.24, 44.02], [1.85, 7.01, 43.01], [-1.76, 5.0, 42.86], [-0.41, 0.64, 42.33], [1.75, 3.69, 42.31], [-5.25, 10.73, 42.12], [-0.14, 2.73, 42.09], [0.59, 4.95, 41.28], [-2.94, 3.05, 41.25], [-1.3, 3.99, 41.06], [0.86, 7.04, 41.03], [-6.43, 8.78, 40.51], [2.91, 6.78, 40.35], [-0.74, 3.45, 39.33], [-0.04, 7.56, 39.17], [1.32, 3.19, 38.64], [3.47, 6.24, 38.62], [-7.85, 7.18, 38.43], [1.58, 5.28, 38.4], [2.31, 7.5, 37.59], [-1.21, 5.61, 37.56], [0.42, 6.54, 37.37], [-1.74, 3.48, 37.35], [-4.71, 11.34, 36.82], [0.32, 3.22, 36.67], [0.97, 6.03, 35.64], [-2.65, 3.98, 35.48], [3.02, 5.74, 34.98], [0.83, 2.64, 34.95], [2.45, 3.61, 34.75], [-1.07, 1.72, 34.76], [-0.29, 3.94, 33.93], [0.41, 8.19, 33.75], [-2.18, 2.96, 33.62], [-0.07, 6.01, 33.7], [-7.36, 7.71, 33.12], [1.98, 5.8, 32.98], [-1.4, 2.42, 32.04], [-0.9, 6.49, 31.82], [0.46, 1.94, 31.2], [2.64, 5.02, 31.42], [4.05, 5.97, 30.6], [1.22, 4.88, 30.22], [-3.32, 9.56, 48.95], [-5.73, 7.02, 49.02], [-4.73, 8.45, 48.28], [-6.6, 5.2, 48.35], [-1.59, 6.69, 47.84], [-4.75, 4.59, 47.72], [-4.14, 7.68, 46.68], [-7.69, 5.53, 46.58], [-2.14, 7.28, 45.94], [-4.26, 4.19, 46.0], [-2.64, 5.14, 45.76], [-1.83, 9.35, 45.74], [-5.42, 5.48, 44.98], [-4.64, 9.7, 44.93], [-2.99, 10.62, 44.74], [-5.19, 7.56, 44.71], [-3.82, 3.16, 44.18], [-3.15, 7.29, 44.02], [-2.47, 10.06, 43.01], [-6.08, 8.06, 42.86], [-4.73, 3.69, 42.33], [-2.57, 6.74, 42.31], [-0.93, 7.68, 42.12], [-4.46, 5.78, 42.09], [-3.73, 8.0, 41.28], [-7.26, 6.11, 41.25], [-5.62, 7.04, 41.06], [-3.46, 10.09, 41.03], [-2.11, 5.73, 40.51], [-1.41, 9.83, 40.35], [-5.06, 6.51, 39.33], [-4.36, 10.61, 39.17], [-3.0, 6.25, 38.64], [-0.85, 9.3, 38.62], [-3.53, 4.12, 38.43], [-2.74, 8.33, 38.4], [-2.01, 10.56, 37.59], [-5.53, 8.66, 37.56], [-3.9, 9.6, 37.37], [-6.06, 6.54, 37.35], [-0.39, 8.28, 36.82], [-4.0, 6.28, 36.67], [-3.37, 9.07, 35.65], [-6.98, 7.04, 35.5], [-1.31, 8.8, 35.01], [-3.47, 5.71, 34.94], [-1.84, 6.68, 34.78], [-5.36, 4.77, 34.76], [-4.61, 6.97, 33.87], [-3.92, 11.21, 33.79], [-6.52, 5.97, 33.65], [-4.4, 9.06, 33.69], [-2.97, 4.72, 33.12], [-2.34, 8.9, 33.08], [-5.96, 5.45, 32.0], [-5.41, 9.46, 31.85], [-3.94, 5.18, 31.28], [-1.33, 8.28, 31.63], [-4.2, 3.11, 31.08], [-2.5, 8.38, 30.18]], "largest_force_eV_per_A": 0.061}, "notes_on_the_results": {"warnings": ["The joined cell has rearranged, moving an atom of O in InTaO₄ by 1.7 Å, and another search could end elsewhere.", "The crystals have begun to react or mix, and the values include that. These atoms have lost at least half of their shortest bonds to their own crystal, and are bonded to the other: 1 O of InTaO₄ (from In to Ga) and 1 O of InTaO₄ (from In to Sb)."]}, "run_times": ["structure search with the learned potential PET-MAD and D3 (186 atoms): 433 s on 16 vCPUs (AMD EPYC).", "r²SCAN+rVV10 potentials and edges of a bulk crystal in our DFT code, 2 runs (2 to 12 atoms): 4 to 5 s each on 16 vCPUs (AMD EPYC).", "HSE06 band edges of a bulk crystal in our DFT code, 2 runs (2 to 12 atoms): 8 s each on 16 vCPUs (AMD EPYC).", "r²SCAN+rVV10 relaxation of a slab in our DFT code, 3 runs (66 to 186 atoms): 49 to 811 s each on 16 vCPUs (AMD EPYC, Intel Xeon).", "r²SCAN+rVV10 single point of a slab in our DFT code, 3 runs (66 to 186 atoms): 52 to 345 s each on 16 vCPUs (Intel Xeon)."]}